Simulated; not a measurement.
{"series": "On the (111) face of a fluorite difluoride, a metal atom takes 1 py", "what_changes": "the compound", "about": "These values are gathered from the members' own records, and the series may have further members that aren't given here. A pair of members is compared in the methods that have both. The methods disagree on it if two put it in opposite orders, each by more than any stated margin, and it's otherwise too close to tell if one is within that margin. Signs are counted likewise. A percentage is null where the mean size is within the margin. Agreement between methods doesn't show that they're right.", "quantities": [{"quantity": "the energy to take up the last ligand, in eV", "methods_and_checks": ["A model of a step in thermal atomic layer etching. Materials and reagents are varied systematically, so this pair needn't be a known or workable etch. Each value is the energy of its equation's right side less the left, so a large positive one is a very unfavourable step. What isn't in square brackets is a gas. Each gas is the one written molecule, though some would condense or form dimers, as those of Al and Ga do strongly. Plane-wave PAW DFT, with no zero-point terms. Learned potentials proposed the structures, r²SCAN+rVV10 converged them, and any other method is a single point on those. RPBE has no dispersion term, so can put a state that dispersion binds, as it does a large adsorbed molecule, far too high. This sort of step hasn't been checked against measurements on surfaces. With two or more ligands on the atom, one search alone can miss a far lower form. "], "members": [{"member": "BaF₂", "note": "[surface] + pyridine → [Ba with 1 py]. py is pyridine.", "r²SCAN+rVV10": -0.56, "HSE06-D3(BJ)": -0.62, "rev-vdW-DF2": -0.46, "RPBE": 0.11, "ωB97M-V": -0.57}, {"member": "CaF₂", "note": "[surface] + pyridine → [Ca with 1 py]. py is pyridine.", "r²SCAN+rVV10": -0.69, "HSE06-D3(BJ)": -0.74, "rev-vdW-DF2": -0.61, "RPBE": -0.13, "ωB97M-V": -0.68}, {"member": "CdF₂", "note": "[surface] + pyridine → [Cd with 1 py]. py is pyridine.", "r²SCAN+rVV10": -1.07, "HSE06-D3(BJ)": -1.03, "rev-vdW-DF2": -0.95, "RPBE": -0.26, "ωB97M-V": -1.01}, {"member": "PbF₂", "note": "[surface] + pyridine → [Pb with 1 py]. py is pyridine. The whole face can rebuild to a lower form. Its own record lists a doubt.", "r²SCAN+rVV10": -0.64, "HSE06-D3(BJ)": -0.67, "rev-vdW-DF2": -0.54, "RPBE": 0.12, "ωB97M-V": -0.62}, {"member": "SrF₂", "note": "[surface] + pyridine → [Sr with 1 py]. py is pyridine.", "r²SCAN+rVV10": -0.61, "HSE06-D3(BJ)": -0.69, "rev-vdW-DF2": -0.55, "RPBE": -0.15, "ωB97M-V": -0.61}], "agreement": {"margin": 0.03, "all methods but RPBE": {"on_each_member's_sign": {"agree": 5, "disagree": 0}, "on_each_pair's_order": {"agree": 9, "disagree": 0, "too_close_to_tell": 1}}, "all methods": {"on_each_member's_sign": {"agree": 3, "disagree": 2}, "on_each_pair's_order": {"agree": 7, "disagree": 0, "too_close_to_tell": 3}}, "HSE06-D3(BJ) against r²SCAN+rVV10": {"on_each_member's_sign": {"agree": 5, "disagree": 0}, "on_each_pair's_order": {"agree": 9, "disagree": 0, "too_close_to_tell": 1}, "mean_difference": -0.036, "mean_absolute_difference_as_percent_of_the_mean_size": 7.3, "mean_absolute_difference_in_changes_between_members_as_percent_of_their_mean_size": 24.5}, "rev-vdW-DF2 against r²SCAN+rVV10": {"on_each_member's_sign": {"agree": 5, "disagree": 0}, "on_each_pair's_order": {"agree": 9, "disagree": 0, "too_close_to_tell": 1}, "mean_difference": 0.092, "mean_absolute_difference_as_percent_of_the_mean_size": 12.9, "mean_absolute_difference_in_changes_between_members_as_percent_of_their_mean_size": 12.7}, "ωB97M-V against r²SCAN+rVV10": {"on_each_member's_sign": {"agree": 5, "disagree": 0}, "on_each_pair's_order": {"agree": 9, "disagree": 0, "too_close_to_tell": 1}, "mean_difference": 0.016, "mean_absolute_difference_as_percent_of_the_mean_size": 2.8, "mean_absolute_difference_in_changes_between_members_as_percent_of_their_mean_size": 14.5}, "RPBE against r²SCAN+rVV10": {"on_each_member's_sign": {"agree": 3, "disagree": 2}, "on_each_pair's_order": {"agree": 7, "disagree": 0, "too_close_to_tell": 3}, "mean_difference": 0.652, "mean_absolute_difference_as_percent_of_the_mean_size": 91.3, "mean_absolute_difference_in_changes_between_members_as_percent_of_their_mean_size": 81.8}}}, {"quantity": "the energy for the atom to leave with its ligands, in eV", "methods_and_checks": ["A model of a step in thermal atomic layer etching. Materials and reagents are varied systematically, so this pair needn't be a known or workable etch. Each value is the energy of its equation's right side less the left, so a large positive one is a very unfavourable step. What isn't in square brackets is a gas. Each gas is the one written molecule, though some would condense or form dimers, as those of Al and Ga do strongly. Plane-wave PAW DFT, with no zero-point terms. Learned potentials proposed the structures, r²SCAN+rVV10 converged them, and any other method is a single point on those. RPBE has no dispersion term, so can put a state that dispersion binds, as it does a large adsorbed molecule, far too high. This sort of step hasn't been checked against measurements on surfaces. With two or more ligands on the atom, one search alone can miss a far lower form. "], "members": [{"member": "BaF₂", "note": "[Ba with 1 py] → [vacancy] + BaF₂(py).", "r²SCAN+rVV10": 5.81, "HSE06-D3(BJ)": 5.75, "rev-vdW-DF2": 5.25, "RPBE": 3.66, "ωB97M-V": 6.0}, {"member": "CaF₂", "note": "[Ca with 1 py] → [vacancy] + CaF₂(py).", "r²SCAN+rVV10": 6.15, "HSE06-D3(BJ)": 6.08, "rev-vdW-DF2": 5.48, "RPBE": 4.01, "ωB97M-V": 6.22}, {"member": "CdF₂", "note": "[Cd with 1 py] → [vacancy] + CdF₂(py).", "r²SCAN+rVV10": 4.85, "HSE06-D3(BJ)": 4.31, "rev-vdW-DF2": 3.85, "RPBE": 2.05, "ωB97M-V": 4.75}, {"member": "PbF₂", "note": "[Pb with 1 py] → [vacancy] + PbF₂(py). The whole face can rebuild to a lower form. Its own record lists a doubt.", "r²SCAN+rVV10": 2.49, "HSE06-D3(BJ)": 2.94, "rev-vdW-DF2": 2.96, "RPBE": 2.22, "ωB97M-V": 2.58}, {"member": "SrF₂", "note": "[Sr with 1 py] → [vacancy] + SrF₂(py).", "r²SCAN+rVV10": 6.45, "HSE06-D3(BJ)": 6.38, "rev-vdW-DF2": 5.86, "RPBE": 4.47, "ωB97M-V": 6.51}], "agreement": {"margin": 0.03, "all methods but RPBE": {"on_each_member's_sign": {"agree": 5, "disagree": 0}, "on_each_pair's_order": {"agree": 10, "disagree": 0}}, "all methods": {"on_each_member's_sign": {"agree": 5, "disagree": 0}, "on_each_pair's_order": {"agree": 9, "disagree": 1}}, "HSE06-D3(BJ) against r²SCAN+rVV10": {"on_each_member's_sign": {"agree": 5, "disagree": 0}, "on_each_pair's_order": {"agree": 10, "disagree": 0}, "mean_difference": -0.058, "mean_absolute_difference_as_percent_of_the_mean_size": 4.6, "mean_absolute_difference_in_changes_between_members_as_percent_of_their_mean_size": 21.6}, "rev-vdW-DF2 against r²SCAN+rVV10": {"on_each_member's_sign": {"agree": 5, "disagree": 0}, "on_each_pair's_order": {"agree": 10, "disagree": 0}, "mean_difference": -0.47, "mean_absolute_difference_as_percent_of_the_mean_size": 12.8, "mean_absolute_difference_in_changes_between_members_as_percent_of_their_mean_size": 33.1}, "ωB97M-V against r²SCAN+rVV10": {"on_each_member's_sign": {"agree": 5, "disagree": 0}, "on_each_pair's_order": {"agree": 10, "disagree": 0}, "mean_difference": 0.062, "mean_absolute_difference_as_percent_of_the_mean_size": 2.0, "mean_absolute_difference_in_changes_between_members_as_percent_of_their_mean_size": 6.6}, "RPBE against r²SCAN+rVV10": {"on_each_member's_sign": {"agree": 5, "disagree": 0}, "on_each_pair's_order": {"agree": 9, "disagree": 1}, "mean_difference": -1.87, "mean_absolute_difference_as_percent_of_the_mean_size": 36.3, "mean_absolute_difference_in_changes_between_members_as_percent_of_their_mean_size": 56.7}}}, {"quantity": "the energy of the whole removal from this site, in eV", "methods_and_checks": ["A model of a step in thermal atomic layer etching. Materials and reagents are varied systematically, so this pair needn't be a known or workable etch. Each value is the energy of its equation's right side less the left, so a large positive one is a very unfavourable step. What isn't in square brackets is a gas. Each gas is the one written molecule, though some would condense or form dimers, as those of Al and Ga do strongly. Plane-wave PAW DFT, with no zero-point terms. Learned potentials proposed the structures, r²SCAN+rVV10 converged them, and any other method is a single point on those. RPBE has no dispersion term, so can put a state that dispersion binds, as it does a large adsorbed molecule, far too high. This sort of step hasn't been checked against measurements on surfaces. With two or more ligands on the atom, one search alone can miss a far lower form. "], "members": [{"member": "BaF₂", "note": "[surface] + pyridine → [vacancy] + BaF₂(py).", "r²SCAN+rVV10": 5.25, "HSE06-D3(BJ)": 5.12, "rev-vdW-DF2": 4.79, "RPBE": 3.77, "ωB97M-V": 5.43}, {"member": "CaF₂", "note": "[surface] + pyridine → [vacancy] + CaF₂(py).", "r²SCAN+rVV10": 5.46, "HSE06-D3(BJ)": 5.34, "rev-vdW-DF2": 4.87, "RPBE": 3.87, "ωB97M-V": 5.54}, {"member": "CdF₂", "note": "[surface] + pyridine → [vacancy] + CdF₂(py).", "r²SCAN+rVV10": 3.78, "HSE06-D3(BJ)": 3.27, "rev-vdW-DF2": 2.91, "RPBE": 1.79, "ωB97M-V": 3.74}, {"member": "PbF₂", "note": "[surface] + pyridine → [vacancy] + PbF₂(py). The whole face can rebuild to a lower form. Its own record lists a doubt.", "r²SCAN+rVV10": 1.85, "HSE06-D3(BJ)": 2.27, "rev-vdW-DF2": 2.42, "RPBE": 2.34, "ωB97M-V": 1.96}, {"member": "SrF₂", "note": "[surface] + pyridine → [vacancy] + SrF₂(py).", "r²SCAN+rVV10": 5.84, "HSE06-D3(BJ)": 5.69, "rev-vdW-DF2": 5.31, "RPBE": 4.32, "ωB97M-V": 5.91}], "agreement": {"margin": 0.03, "all methods but RPBE": {"on_each_member's_sign": {"agree": 5, "disagree": 0}, "on_each_pair's_order": {"agree": 10, "disagree": 0}}, "all methods": {"on_each_member's_sign": {"agree": 5, "disagree": 0}, "on_each_pair's_order": {"agree": 9, "disagree": 1}}, "HSE06-D3(BJ) against r²SCAN+rVV10": {"on_each_member's_sign": {"agree": 5, "disagree": 0}, "on_each_pair's_order": {"agree": 10, "disagree": 0}, "mean_difference": -0.098, "mean_absolute_difference_as_percent_of_the_mean_size": 6.0, "mean_absolute_difference_in_changes_between_members_as_percent_of_their_mean_size": 19.6}, "rev-vdW-DF2 against r²SCAN+rVV10": {"on_each_member's_sign": {"agree": 5, "disagree": 0}, "on_each_pair's_order": {"agree": 10, "disagree": 0}, "mean_difference": -0.376, "mean_absolute_difference_as_percent_of_the_mean_size": 13.6, "mean_absolute_difference_in_changes_between_members_as_percent_of_their_mean_size": 31.2}, "ωB97M-V against r²SCAN+rVV10": {"on_each_member's_sign": {"agree": 5, "disagree": 0}, "on_each_pair's_order": {"agree": 10, "disagree": 0}, "mean_difference": 0.08, "mean_absolute_difference_as_percent_of_the_mean_size": 2.2, "mean_absolute_difference_in_changes_between_members_as_percent_of_their_mean_size": 5.0}, "RPBE against r²SCAN+rVV10": {"on_each_member's_sign": {"agree": 5, "disagree": 0}, "on_each_pair's_order": {"agree": 9, "disagree": 1}, "mean_difference": -1.22, "mean_absolute_difference_as_percent_of_the_mean_size": 31.9, "mean_absolute_difference_in_changes_between_members_as_percent_of_their_mean_size": 52.5}}}, {"quantity": "the energy of the whole removal from the bulk crystal, in eV", "methods_and_checks": ["A model of a step in thermal atomic layer etching. Materials and reagents are varied systematically, so this pair needn't be a known or workable etch. Each value is the energy of its equation's right side less the left, so a large positive one is a very unfavourable step. What isn't in square brackets is a gas. Each gas is the one written molecule, though some would condense or form dimers, as those of Al and Ga do strongly. Plane-wave PAW DFT, with no zero-point terms. Learned potentials proposed the structures, r²SCAN+rVV10 converged them, and any other method is a single point on those. RPBE has no dispersion term, so can put a state that dispersion binds, as it does a large adsorbed molecule, far too high. This sort of step hasn't been checked against measurements on surfaces. With two or more ligands on the atom, one search alone can miss a far lower form. "], "members": [{"member": "BaF₂", "note": "[Ba's share of the crystal] + pyridine → BaF₂(py).", "r²SCAN+rVV10": 3.31, "HSE06-D3(BJ)": 3.28, "rev-vdW-DF2": 2.98, "RPBE": 2.26, "ωB97M-V": 3.39}, {"member": "CaF₂", "note": "[Ca's share of the crystal] + pyridine → CaF₂(py).", "r²SCAN+rVV10": 3.52, "HSE06-D3(BJ)": 3.45, "rev-vdW-DF2": 3.08, "RPBE": 2.32, "ωB97M-V": 3.48}, {"member": "CdF₂", "note": "[Cd's share of the crystal] + pyridine → CdF₂(py).", "r²SCAN+rVV10": 2.3, "HSE06-D3(BJ)": 2.01, "rev-vdW-DF2": 1.65, "RPBE": 0.88, "ωB97M-V": 2.23}, {"member": "PbF₂", "note": "[Pb's share of the crystal] + pyridine → PbF₂(py). Its own record lists a doubt.", "r²SCAN+rVV10": 1.58, "HSE06-D3(BJ)": 1.53, "rev-vdW-DF2": 1.39, "RPBE": 0.81, "ωB97M-V": 1.59}, {"member": "SrF₂", "note": "[Sr's share of the crystal] + pyridine → SrF₂(py).", "r²SCAN+rVV10": 3.68, "HSE06-D3(BJ)": 3.62, "rev-vdW-DF2": 3.29, "RPBE": 2.56, "ωB97M-V": 3.67}], "agreement": {"margin": 0.03, "all methods but RPBE": {"on_each_member's_sign": {"agree": 5, "disagree": 0}, "on_each_pair's_order": {"agree": 10, "disagree": 0}}, "all methods": {"on_each_member's_sign": {"agree": 5, "disagree": 0}, "on_each_pair's_order": {"agree": 10, "disagree": 0}}, "HSE06-D3(BJ) against r²SCAN+rVV10": {"on_each_member's_sign": {"agree": 5, "disagree": 0}, "on_each_pair's_order": {"agree": 10, "disagree": 0}, "mean_difference": -0.1, "mean_absolute_difference_as_percent_of_the_mean_size": 3.5, "mean_absolute_difference_in_changes_between_members_as_percent_of_their_mean_size": 10.0}, "rev-vdW-DF2 against r²SCAN+rVV10": {"on_each_member's_sign": {"agree": 5, "disagree": 0}, "on_each_pair's_order": {"agree": 10, "disagree": 0}, "mean_difference": -0.4, "mean_absolute_difference_as_percent_of_the_mean_size": 13.9, "mean_absolute_difference_in_changes_between_members_as_percent_of_their_mean_size": 19.0}, "ωB97M-V against r²SCAN+rVV10": {"on_each_member's_sign": {"agree": 5, "disagree": 0}, "on_each_pair's_order": {"agree": 10, "disagree": 0}, "mean_difference": -0.006, "mean_absolute_difference_as_percent_of_the_mean_size": 1.5, "mean_absolute_difference_in_changes_between_members_as_percent_of_their_mean_size": 6.5}, "RPBE against r²SCAN+rVV10": {"on_each_member's_sign": {"agree": 5, "disagree": 0}, "on_each_pair's_order": {"agree": 10, "disagree": 0}, "mean_difference": -1.11, "mean_absolute_difference_as_percent_of_the_mean_size": 38.6, "mean_absolute_difference_in_changes_between_members_as_percent_of_their_mean_size": 26.8}}}]}